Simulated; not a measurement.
{"series": "Adsorption of AlMe2Cl on hydroxylated (0001) faces of semiconductors, beyond DFT", "what_changes": "the compound", "about": "These values are gathered from the members' own records, and the series may have further members that aren't given here. A pair of members is compared in the methods that have both. The methods disagree on it if two put it in opposite orders, each by more than any stated margin, and it's otherwise too close to tell if one is within that margin. Signs are counted likewise. A percentage is null where the mean size is within the margin. Agreement between methods doesn't show that they're right.", "quantities": [{"quantity": "adsorption energy, in eV", "methods_and_checks": ["Plane-wave PAW DFT, with one adsorbate in a periodic slab's cell. A learned potential proposed the poses, r²SCAN+rVV10 relaxed the best, and the other functionals took its lowest structure, which they relaxed again on metals and left as it was elsewhere, so another form may be lower in them. Each value is for the lowest structure found in which the adsorbate stays whole, counted from the clean slab and the free adsorbate, and is negative for binding. A member that reacted in every start, or in effect in its lowest structure, is missing. Reactions weren't searched for and no barrier was calculated, so a member with no remark on a lower product may be only metastable too. Members can also differ in their cell, as each one's coverage shows, and unlike surfaces in their slab's thickness and in how fully they're ended. The methods beyond DFT are single points on r²SCAN+rVV10's structures. The RPA takes the whole slab and PBEsol's orbitals, and rSE adds renormalised single excitations. A CCSD(T)-corrected value is RPA+rSE's on the slab, or failing that r²SCAN+rVV10's, plus CCSD(T)'s difference from it on a capped cluster."], "members": [{"member": "4H-SiC(0001), with one OH on each top Si atom", "note": "1.0 per nm²; Al bonded to the surface's O at 2.00 Å, hydrogen-bonded; counted from the monomer, though its vapour can be largely dimers; in r²SCAN+rVV10 its class is unchecked against measurements; in CCSD(T) its class is unchecked against measurements", "CCSD(T)-corrected": -0.9, "RPA+rSE": -0.93, "RPA": -0.76, "r²SCAN+rVV10": -1.03, "rev-vdW-DF2": -0.86, "RPBE-D3": -0.76, "HSE06-D3": -1.06, "ωB97M-V": -1.01}, {"member": "GaN(0001), with OH on three in four of the top Ga atoms and H₂O on the rest", "note": "1.0 per nm²; Al bonded to the surface's O at 1.87 Å, hydrogen-bonded; counted from a metastable form of the clean slab; counted from the monomer, though its vapour can be largely dimers; in r²SCAN+rVV10 its class is unchecked against measurements; in RPA+rSE its class is unchecked against measurements", "RPA+rSE": -1.6, "RPA": -1.43, "r²SCAN+rVV10": -1.75, "rev-vdW-DF2": -1.49, "RPBE-D3": -1.34, "HSE06-D3": -1.8, "ωB97M-V": -1.67}, {"member": "hydroxylated wurtzite ZnO(0001), with 5.6 bridging OH per nm²", "note": "0.9 per nm²; Al bonded to the surface's O at 1.77 Å, with 5 Zn–O bonds of the slab opened; counted from the monomer, though its vapour can be largely dimers; the search also met a lower product of a reaction, at -3.97 eV in r²SCAN+rVV10; in r²SCAN+rVV10 its class is unchecked against measurements; in RPA+rSE its class is unchecked against measurements", "RPA+rSE": -2.92, "RPA": -2.86, "r²SCAN+rVV10": -3.19, "rev-vdW-DF2": -2.78, "RPBE-D3": -2.91, "HSE06-D3": -3.32, "ωB97M-V": -3.14}], "agreement": {"margin": 0.05, "all methods": {"on_each_member's_sign": {"agree": 3, "disagree": 0}, "on_each_pair's_order": {"agree": 3, "disagree": 0}}, "RPA against RPA+rSE": {"on_each_member's_sign": {"agree": 3, "disagree": 0}, "on_each_pair's_order": {"agree": 3, "disagree": 0}, "mean_difference": 0.133, "mean_absolute_difference_as_percent_of_the_mean_size": 7.3, "mean_absolute_difference_in_changes_between_members_as_percent_of_their_mean_size": 5.5}, "r²SCAN+rVV10 against RPA+rSE": {"on_each_member's_sign": {"agree": 3, "disagree": 0}, "on_each_pair's_order": {"agree": 3, "disagree": 0}, "mean_difference": -0.173, "mean_absolute_difference_as_percent_of_the_mean_size": 9.5, "mean_absolute_difference_in_changes_between_members_as_percent_of_their_mean_size": 8.5}, "rev-vdW-DF2 against RPA+rSE": {"on_each_member's_sign": {"agree": 3, "disagree": 0}, "on_each_pair's_order": {"agree": 3, "disagree": 0}, "mean_difference": 0.107, "mean_absolute_difference_as_percent_of_the_mean_size": 5.9, "mean_absolute_difference_in_changes_between_members_as_percent_of_their_mean_size": 3.5}, "RPBE-D3 against RPA+rSE": {"on_each_member's_sign": {"agree": 3, "disagree": 0}, "on_each_pair's_order": {"agree": 3, "disagree": 0}, "mean_difference": 0.147, "mean_absolute_difference_as_percent_of_the_mean_size": 8.1, "mean_absolute_difference_in_changes_between_members_as_percent_of_their_mean_size": 12.6}, "HSE06-D3 against RPA+rSE": {"on_each_member's_sign": {"agree": 3, "disagree": 0}, "on_each_pair's_order": {"agree": 3, "disagree": 0}, "mean_difference": -0.243, "mean_absolute_difference_as_percent_of_the_mean_size": 13.4, "mean_absolute_difference_in_changes_between_members_as_percent_of_their_mean_size": 13.6}, "ωB97M-V against RPA+rSE": {"on_each_member's_sign": {"agree": 3, "disagree": 0}, "on_each_pair's_order": {"agree": 3, "disagree": 0}, "mean_difference": -0.123, "mean_absolute_difference_as_percent_of_the_mean_size": 6.8, "mean_absolute_difference_in_changes_between_members_as_percent_of_their_mean_size": 7.5}}}]}